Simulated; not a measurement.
{"material": "R-3c LaAlO₃(10-14) on Cc Ga₂Se₃(010)", "family": "junctions of semiconductors and insulators", "design": {"substrate": "Ga2Se3", "film": "LaAlO3", "fit": 1}, "method": "One abrupt interface between two stoichiometric slabs in vacuum, at 0 K, with the film strained to the substrate. Indices are on the axes of each space group's standard setting. Each crystal was relaxed beforehand in r²SCAN+rVV10 in VASP. The learned potential PET-MAD ranked its faces and endings, and with D3 chose the arrangement, and but for magnetic metals and some other magnets set the film's thinning and inner displacements and each slab's far face, which DFT holds as they are. r²SCAN+rVV10 in our DFT code (PAW, 480 eV, dipole correction) relaxed up to 6 Å on each side of the interface, and the same atoms of each slab alone, for up to three pairs of endings. The values are those of the pair with the highest work of separation less the cost of its two cuts, which is the potential's less what the bare slabs gain in DFT. Band edges are those of the unstrained bulk crystals in HSE06, plus any spin–orbit shift from r²SCAN in VASP, lined up by the atoms' potentials in each slab's middle, and followed to the interface along any field there.", "check_against_measurements": {"summary": "The valence offsets were compared with published measurements on 103 pairs, whatever face was measured, and the conduction offsets on 40, many of them derived from measured gaps. They were 0.91 and 0.93 eV off (root mean square). Half of the valence offsets were within 0.38 eV, but 19 missed by over 1 eV, and the worst by 3.9 eV. Sorted afterwards, those with a face that is said to be made neutral by a partly filled plane, or with a warning of a field, did no better than predicting no change, and those with a gap of over 6 eV were about 1.2 eV off. The work and the dipole are unchecked. About a fifth of the library was added after this comparison: most of its magnets, ordered alloys and semimetals, every crystal of over 24 atoms, and those with Pr, Nd or a noble gas.", "properties": {"valence offset": {"bar": "missed, with a mean error in a change of 0.92 eV, against a bar of 0.35 and 1.76 for predicting no change", "least_change_taken_as_resolved": "0.95 eV"}, "conduction offset": {"bar": "missed, with a mean error in a change of 0.70 eV, against a bar of 0.35 and 1.42 for predicting no change", "least_change_taken_as_resolved": "0.95 eV"}}}, "known_limit": "Our DFT code often warns that a k-mesh, which is shifted off Γ, lacks the crystal's symmetry. For 107 bulk crystals with that warning, the HSE06 gaps were within 0.1 eV of VASP's. Its effect on the slabs is untested.", "warnings": ["Nothing tests how far the two crystals would react in time, or whether this interface could be grown. Other faces, endings or oxygen contents can give very different values."], "caution": "Some of these results are doubtful; see the notes after them.", "substrate": {"formula": "Ga2Se3", "space_group": "Cc", "lattice_lengths_A": [6.68, 11.665, 6.658], "face": "(010)", "cells_in_the_ending": 1, "outer_planes_before_relaxing": "GaSe₂, Ga₂Se₂ at 2.0 Å", "on_the_relaxed_bare_face": "each element's outermost atom lies at a depth of 0.0 Å for Se and 0.6 Å for Ga", "hse06_gap_eV": 2.06, "r2scan_rvv10_gap_without_spin_orbit_coupling_eV": 1.6, "spin_orbit_coupling_included": true, "bare_ionisation_energy_eV": 5.8, "bare_electron_affinity_eV": 3.75}, "film": {"formula": "LaAlO3", "space_group": "R-3c", "lattice_lengths_A": [5.35, 5.35, 13.066], "face": "(10-14)", "cells_in_the_ending": 1, "outer_planes_before_relaxing": "O₂, La₂Al₂O₂ at 1.4 Å, O₄ at 2.7 Å (the cut goes through a plane of O₄, and leaves it partly filled, with O₂)", "on_the_relaxed_bare_face": "each element's outermost atom lies at a depth of 0.0 Å for O, 0.9 Å for La and 1.1 Å for Al", "note": "The lattice lengths are the unstrained crystal's, and the bare levels the strained film's.", "hse06_gap_eV": 5.24, "r2scan_rvv10_gap_without_spin_orbit_coupling_eV": 4.34, "spin_orbit_coupling_included": true, "bare_ionisation_energy_eV": 7.32, "bare_electron_affinity_eV": 2.08}, "fit": "2 cells of LaAlO₃(10-14) on 2 of Ga₂Se₃(010), with [20-2-1] along [101], in 84.2 Å² and 220 atoms; the film is strained by +2.9% and +1.3% in the plane and −0.9% along its normal", "values": {"valence_offset_eV": -2.39, "conduction_offset_eV": 0.79, "work_of_separation_J_per_m2": 1.29, "shortest_distance_across_A": 1.86, "interface_dipole_eV": -0.88, "alignment": "straddling (type I), with the lower conduction edge in Ga₂Se₃ and the higher valence edge in Ga₂Se₃"}, "standard_errors": {}, "definitions": {"valence_offset_eV": "The film's valence edge less the substrate's.", "conduction_offset_eV": "The film's conduction edge less the substrate's.", "work_of_separation_J_per_m2": "The energy to part the interface into two relaxed slabs, with the film still strained.", "shortest_distance_across_A": "The shortest distance between an atom of the substrate and one of the film.", "interface_dipole_eV": "How far joining raises the film's levels against the substrate's, from where a common vacuum level puts them."}, "search": ["the learned potential PET-MAD, with D3's dispersion, relaxed 48 placings of 3 pairs of endings, and has a work of separation of 1.31 J/m² for this one", "Ga₂Se₃ ends, before relaxing and in one cell of its face, in GaSe₂, Ga₂Se₂ at 2.0 Å", "LaAlO₃ ends, before relaxing and in one cell of its face, in O₂, La₂Al₂O₂ at 1.4 Å, O₄ at 2.7 Å (the cut goes through a plane of O₄, and leaves it partly filled, with O₂)"], "other_endings": ["in the same DFT with LaAlO₃ ending in O₂, La₂Al₂O₂ at 1.3 Å, O₄ at 2.6 Å (the cut goes through a plane of O₄, and leaves it partly filled, with O₂), which ranks 0.46 J/m² behind: valence offset −2.15 eV, conduction offset +1.04 eV, dipole −0.56 eV and work of separation 0.65 J/m², with a bare ionisation energy of 7.39 eV for LaAlO₃ and O–Ga nearest across (its joined cell's furthest atom, of Ga, moved 0.63 Å)", "in the same DFT with LaAlO₃ ending in another arrangement of the same planes, which ranks 0.49 J/m² behind: valence offset −2.79 eV, conduction offset +0.39 eV, dipole −1.06 eV and work of separation 0.78 J/m², with a bare ionisation energy of 7.54 eV for LaAlO₃ and O–Ga nearest across (its joined cell's furthest atom, of Se, moved 0.90 Å)"], "bonding": "shortest distance across 1.86 Å (O–Ga, the film's atom first); contacts within 1.17 times their covalent radii and 0.7 Å of both atoms' shortest: O–Ga 2.4 per nm² at 1.86–1.87 Å, La–Se 4.7 per nm² at 3.14–3.21 Å", "structure": {"cell_A": [[4.516, 6.327, 0.0], [-8.8, 6.327, 0.0], [0.0, 0.0, 56.0]], "symbols": "Se Se Ga Se Ga Ga Se Ga Se Se Se Se Ga Se Ga Ga Se Ga Se Se Se Se Ga Se Ga Ga Se Ga Se Se Se Se Ga Se Ga Ga Se Ga Se Se Se Se Ga Se Ga Ga Se Ga Se Se Se Se Ga Se Ga Ga Se Ga Se Se Se Se Ga Se Ga Ga Se Ga Se Se Se Se Ga Se Ga Ga Se Ga Se Se O O La La Al Al O O O O O O La La Al Al O O O O O O La La Al Al O O O O O O La La Al Al O O O O O O La La Al Al O O O O O O La La Al Al O O O O O O La La Al Al O O O O O O La La Al Al O O O O O O La La Al Al O O O O O O La La Al Al O O O O O O La La Al Al O O O O O O La La Al Al O O O O O O La La Al Al O O O O O O La La Al Al O O O O", "substrate_atoms": 80, "positions_from_the_learned_potential_A": [[2.2, 5.34, 7.39], [0.12, 2.29, 7.55], [-2.51, 6.4, 8.0], [-5.51, 8.56, 9.38], [-3.2, 9.31, 9.48], [1.28, 6.08, 9.46], [-1.08, 5.41, 9.67], [-6.53, 9.49, 11.41], [2.35, 5.49, 11.48], [0.04, 2.11, 11.5], [-5.43, 8.44, 13.34], [-0.95, 5.5, 13.36], [-3.22, 9.49, 13.4], [2.21, 5.43, 15.22], [-4.25, 12.46, 15.3], [-6.5, 9.3, 15.37], [-0.05, 2.26, 15.44], [-5.48, 6.33, 17.26], [-5.35, 8.66, 17.31], [-1.03, 5.27, 17.33], [2.29, 5.27, 19.17], [0.12, 2.33, 19.19], [-2.15, 6.33, 19.24], [-5.52, 8.59, 21.05], [-3.18, 9.3, 21.13], [1.22, 6.13, 21.2], [-1.12, 5.43, 21.28], [2.25, 3.17, 23.09], [2.38, 5.5, 23.14], [0.04, 2.11, 23.16], [-5.44, 8.44, 25.02], [-0.97, 5.5, 24.99], [-3.21, 9.5, 25.08], [2.24, 5.44, 26.86], [-4.18, 12.44, 26.97], [-6.54, 9.33, 27.01], [-0.06, 2.26, 27.12], [-5.51, 6.18, 28.87], [-5.37, 8.6, 28.94], [-1.05, 5.33, 29.02], [-4.46, 5.34, 7.39], [-2.03, 8.62, 7.55], [4.15, 6.4, 8.0], [1.15, 8.56, 9.38], [-1.06, 2.98, 9.48], [-5.38, 6.08, 9.46], [-3.23, 11.74, 9.67], [-4.39, 3.16, 11.41], [-4.31, 5.49, 11.48], [-2.1, 8.44, 11.5], [1.22, 8.44, 13.34], [-7.61, 5.5, 13.36], [-1.08, 3.17, 13.4], [-4.45, 5.43, 15.22], [-2.1, 6.13, 15.3], [0.15, 9.3, 15.37], [-2.19, 8.59, 15.44], [1.18, 6.33, 17.26], [-3.21, 2.33, 17.31], [-3.18, 11.6, 17.33], [-4.36, 5.27, 19.17], [-2.02, 8.66, 19.19], [4.51, 6.33, 19.24], [1.14, 8.59, 21.05], [-1.03, 2.97, 21.13], [-5.43, 6.13, 21.2], [-3.26, 11.75, 21.28], [0.11, 9.49, 23.09], [-4.28, 5.5, 23.14], [-2.11, 8.44, 23.16], [1.22, 8.44, 25.01], [-7.63, 5.49, 24.97], [-1.07, 3.17, 25.08], [-4.41, 5.44, 26.85], [-2.03, 6.11, 26.99], [0.12, 9.33, 27.0], [-2.2, 8.59, 27.12], [1.2, 6.22, 28.9], [1.29, 8.64, 28.93], [-3.24, 11.64, 28.99], [2.39, 5.45, 48.61], [0.08, 2.25, 48.55], [1.99, 3.3, 47.68], [4.29, 6.43, 47.62], [1.19, 6.3, 47.5], [-1.13, 3.11, 47.47], [-0.05, 4.78, 47.54], [2.02, 8.06, 47.61], [-2.39, 4.14, 46.52], [2.14, 5.73, 46.09], [-0.15, 7.14, 46.42], [-0.31, 2.43, 46.0], [2.14, 7.95, 44.89], [-0.1, 4.83, 44.96], [0.99, 1.62, 44.95], [3.24, 4.8, 44.95], [0.11, 9.44, 44.94], [2.02, 3.27, 44.96], [2.22, 5.66, 43.59], [-2.14, 4.0, 43.76], [-0.04, 2.23, 43.45], [-0.11, 7.07, 43.62], [2.12, 3.2, 42.29], [4.38, 6.37, 42.3], [1.05, 6.36, 42.29], [-1.21, 3.2, 42.29], [0.04, 4.69, 42.3], [2.05, 8.04, 42.29], [-2.32, 4.14, 41.06], [2.28, 5.61, 41.06], [-0.05, 7.0, 40.88], [-0.25, 2.37, 40.88], [2.18, 7.93, 39.65], [-0.09, 4.78, 39.65], [0.99, 1.61, 39.65], [3.24, 4.78, 39.65], [0.1, 9.43, 39.65], [1.99, 3.29, 39.64], [2.14, 5.71, 38.42], [-2.18, 4.02, 38.41], [-0.11, 2.25, 38.24], [-0.19, 7.11, 38.24], [2.11, 3.18, 37.0], [4.37, 6.35, 37.01], [1.04, 6.35, 37.0], [-1.22, 3.19, 37.0], [0.04, 4.68, 37.01], [2.05, 8.03, 37.0], [-2.26, 4.05, 35.65], [2.3, 5.56, 35.81], [-0.01, 6.99, 35.53], [-0.16, 2.31, 35.73], [2.17, 7.96, 34.43], [-0.12, 4.74, 34.38], [-3.42, 4.78, 34.32], [-1.18, 7.93, 34.37], [0.08, 9.43, 34.34], [2.02, 3.26, 34.36], [2.09, 5.73, 33.22], [-2.38, 4.14, 32.82], [-0.29, 2.39, 33.26], [-0.32, 7.22, 32.74], [-2.44, 6.51, 31.59], [-0.18, 9.55, 31.63], [1.06, 6.35, 31.91], [-1.16, 3.12, 31.85], [-0.01, 4.72, 31.91], [2.02, 8.03, 31.87], [2.03, 5.69, 30.49], [-0.02, 2.26, 30.73], [-2.01, 8.61, 48.61], [-4.32, 5.41, 48.55], [-2.41, 6.47, 47.68], [-0.11, 9.59, 47.62], [-3.21, 9.47, 47.5], [-5.53, 6.27, 47.47], [-4.45, 7.95, 47.54], [-2.38, 11.22, 47.61], [-6.79, 7.31, 46.52], [-2.26, 8.9, 46.09], [-4.55, 10.31, 46.42], [-4.71, 5.6, 46.0], [-2.26, 11.11, 44.89], [-4.5, 8.0, 44.96], [-3.41, 4.78, 44.95], [-1.16, 7.96, 44.95], [-4.29, 12.61, 44.94], [-2.38, 6.44, 44.96], [-2.18, 8.82, 43.59], [-6.54, 7.16, 43.76], [-4.44, 5.4, 43.45], [-4.51, 10.24, 43.62], [-2.28, 6.36, 42.29], [-0.02, 9.53, 42.3], [-3.35, 9.53, 42.29], [-5.61, 6.36, 42.29], [-4.36, 7.85, 42.3], [-2.35, 11.2, 42.29], [-6.72, 7.3, 41.06], [-2.12, 8.77, 41.06], [-4.45, 10.16, 40.88], [-4.65, 5.53, 40.88], [-2.22, 11.1, 39.65], [-4.49, 7.94, 39.65], [-3.41, 4.78, 39.65], [-1.16, 7.94, 39.65], [-4.3, 12.59, 39.65], [-2.41, 6.45, 39.64], [-2.26, 8.88, 38.42], [-6.58, 7.18, 38.41], [-4.51, 5.41, 38.24], [-4.59, 10.27, 38.24], [-2.29, 6.35, 37.0], [-0.03, 9.52, 37.01], [-3.36, 9.51, 37.0], [-5.62, 6.35, 37.0], [-4.36, 7.84, 37.01], [-2.35, 11.19, 37.0], [-6.65, 7.22, 35.66], [-2.08, 8.71, 35.86], [-4.4, 10.14, 35.53], [-4.58, 5.48, 35.67], [-2.23, 11.1, 34.43], [-4.5, 7.93, 34.38], [0.96, 1.62, 34.37], [3.24, 4.76, 34.32], [-4.31, 12.59, 34.36], [-2.38, 6.42, 34.37], [-2.4, 8.91, 33.35], [-6.83, 7.31, 32.82], [-4.6, 5.52, 33.11], [-4.7, 10.38, 32.71], [1.93, 3.24, 31.58], [4.27, 6.48, 31.64], [-3.3, 9.5, 31.87], [-5.61, 6.31, 31.88], [-4.46, 7.89, 31.89], [-2.35, 11.18, 31.89], [-2.12, 8.67, 30.78], [-4.69, 5.63, 30.45]], "relaxed_positions_A": [[2.2, 5.34, 7.39], [0.12, 2.29, 7.55], [-2.51, 6.4, 8.0], [-5.51, 8.56, 9.38], [-3.2, 9.31, 9.48], [1.28, 6.08, 9.46], [-1.08, 5.41, 9.67], [-6.53, 9.49, 11.41], [2.35, 5.49, 11.48], [0.04, 2.11, 11.5], [-5.43, 8.44, 13.34], [-0.95, 5.5, 13.36], [-3.22, 9.49, 13.4], [2.21, 5.43, 15.22], [-4.25, 12.46, 15.3], [-6.5, 9.3, 15.37], [-0.05, 2.26, 15.44], [-5.48, 6.33, 17.26], [-5.35, 8.66, 17.31], [-1.03, 5.27, 17.33], [2.29, 5.27, 19.17], [0.12, 2.33, 19.19], [-2.15, 6.33, 19.24], [-5.52, 8.59, 21.05], [-3.18, 9.3, 21.13], [1.22, 6.13, 21.2], [-1.12, 5.43, 21.28], [2.25, 3.17, 23.09], [2.38, 5.5, 23.14], [0.04, 2.11, 23.16], [-5.44, 8.44, 25.02], [-0.96, 5.5, 24.99], [-3.21, 9.5, 25.07], [2.24, 5.44, 26.87], [-4.18, 12.45, 26.96], [-6.54, 9.32, 27.0], [-0.06, 2.26, 27.11], [-5.51, 6.16, 28.87], [-5.36, 8.59, 28.93], [-1.05, 5.33, 29.02], [-4.46, 5.34, 7.39], [-2.03, 8.62, 7.55], [4.15, 6.4, 8.0], [1.15, 8.56, 9.38], [-1.06, 2.98, 9.48], [-5.38, 6.08, 9.46], [-3.23, 11.74, 9.67], [-4.39, 3.16, 11.41], [-4.31, 5.49, 11.48], [-2.1, 8.44, 11.5], [1.22, 8.44, 13.34], [-7.61, 5.5, 13.36], [-1.08, 3.17, 13.4], [-4.45, 5.43, 15.22], [-2.1, 6.13, 15.3], [0.15, 9.3, 15.37], [-2.19, 8.59, 15.44], [1.18, 6.33, 17.26], [-3.21, 2.33, 17.31], [-3.18, 11.6, 17.33], [-4.36, 5.27, 19.17], [-2.02, 8.66, 19.19], [4.51, 6.33, 19.24], [1.14, 8.59, 21.05], [-1.03, 2.97, 21.13], [-5.43, 6.13, 21.2], [-3.26, 11.75, 21.28], [0.11, 9.49, 23.09], [-4.28, 5.5, 23.14], [-2.11, 8.44, 23.16], [1.23, 8.43, 25.01], [-7.61, 5.5, 24.98], [-1.07, 3.18, 25.07], [-4.41, 5.44, 26.85], [-2.03, 6.12, 26.98], [0.12, 9.32, 26.99], [-2.2, 8.58, 27.12], [1.21, 6.22, 28.9], [1.3, 8.64, 28.93], [-3.24, 11.64, 28.99], [2.38, 5.45, 48.62], [0.07, 2.26, 48.56], [1.99, 3.31, 47.7], [4.29, 6.43, 47.64], [1.18, 6.31, 47.51], [-1.13, 3.11, 47.48], [-0.05, 4.79, 47.55], [2.01, 8.06, 47.63], [-2.39, 4.15, 46.54], [2.14, 5.74, 46.1], [-0.16, 7.15, 46.43], [-0.32, 2.44, 46.01], [2.14, 7.95, 44.9], [-0.1, 4.84, 44.97], [0.99, 1.63, 44.96], [3.24, 4.8, 44.96], [0.1, 9.45, 44.95], [2.02, 3.28, 44.97], [2.21, 5.66, 43.61], [-2.14, 4.01, 43.77], [-0.04, 2.24, 43.47], [-0.12, 7.08, 43.64], [2.12, 3.2, 42.31], [4.37, 6.37, 42.31], [1.05, 6.37, 42.31], [-1.21, 3.21, 42.31], [0.04, 4.69, 42.31], [2.05, 8.04, 42.3], [-2.32, 4.14, 41.08], [2.28, 5.61, 41.07], [-0.06, 7.0, 40.9], [-0.25, 2.37, 40.89], [2.17, 7.94, 39.66], [-0.09, 4.78, 39.67], [0.98, 1.62, 39.66], [3.24, 4.78, 39.66], [0.09, 9.43, 39.67], [1.99, 3.29, 39.66], [2.13, 5.72, 38.43], [-2.19, 4.03, 38.43], [-0.12, 2.25, 38.25], [-0.2, 7.11, 38.25], [2.11, 3.19, 37.02], [4.36, 6.36, 37.02], [1.04, 6.36, 37.02], [-1.22, 3.19, 37.02], [0.03, 4.68, 37.02], [2.04, 8.03, 37.01], [-2.26, 4.05, 35.66], [2.3, 5.56, 35.82], [-0.02, 6.98, 35.54], [-0.17, 2.3, 35.74], [2.16, 7.96, 34.43], [-0.12, 4.75, 34.38], [-3.43, 4.78, 34.33], [-1.18, 7.94, 34.37], [0.08, 9.43, 34.35], [2.01, 3.26, 34.37], [2.09, 5.73, 33.22], [-2.38, 4.15, 32.82], [-0.3, 2.39, 33.27], [-0.32, 7.22, 32.74], [-2.44, 6.5, 31.58], [-0.16, 9.56, 31.63], [1.06, 6.35, 31.9], [-1.15, 3.11, 31.86], [-0.01, 4.72, 31.92], [2.02, 8.03, 31.87], [2.03, 5.68, 30.49], [-0.0, 2.26, 30.75], [-2.02, 8.62, 48.62], [-4.33, 5.42, 48.56], [-2.41, 6.47, 47.7], [-0.11, 9.6, 47.64], [-3.22, 9.47, 47.51], [-5.53, 6.28, 47.48], [-4.45, 7.95, 47.55], [-2.39, 11.23, 47.63], [-6.79, 7.31, 46.54], [-2.26, 8.9, 46.1], [-4.56, 10.31, 46.43], [-4.72, 5.6, 46.01], [-2.26, 11.12, 44.9], [-4.5, 8.0, 44.97], [-3.41, 4.79, 44.96], [-1.16, 7.97, 44.96], [-4.29, 12.61, 44.95], [-2.38, 6.44, 44.97], [-2.19, 8.83, 43.61], [-6.54, 7.17, 43.77], [-4.44, 5.4, 43.47], [-4.51, 10.24, 43.64], [-2.28, 6.36, 42.31], [-0.03, 9.53, 42.31], [-3.35, 9.53, 42.31], [-5.61, 6.37, 42.31], [-4.36, 7.86, 42.31], [-2.35, 11.21, 42.3], [-6.72, 7.31, 41.08], [-2.12, 8.78, 41.07], [-4.46, 10.17, 40.9], [-4.65, 5.54, 40.89], [-2.23, 11.1, 39.66], [-4.49, 7.95, 39.67], [-3.42, 4.78, 39.66], [-1.16, 7.94, 39.66], [-4.31, 12.6, 39.67], [-2.41, 6.46, 39.66], [-2.27, 8.88, 38.43], [-6.59, 7.19, 38.43], [-4.52, 5.42, 38.25], [-4.6, 10.28, 38.25], [-2.29, 6.35, 37.02], [-0.04, 9.52, 37.02], [-3.36, 9.52, 37.02], [-5.62, 6.36, 37.02], [-4.37, 7.85, 37.02], [-2.36, 11.19, 37.01], [-6.66, 7.23, 35.67], [-2.07, 8.71, 35.87], [-4.41, 10.14, 35.54], [-4.59, 5.48, 35.68], [-2.24, 11.11, 34.43], [-4.52, 7.93, 34.38], [0.95, 1.63, 34.37], [3.24, 4.77, 34.33], [-4.31, 12.58, 34.37], [-2.39, 6.43, 34.38], [-2.41, 8.91, 33.36], [-6.83, 7.32, 32.82], [-4.61, 5.52, 33.12], [-4.7, 10.37, 32.72], [1.94, 3.25, 31.56], [4.27, 6.47, 31.64], [-3.29, 9.49, 31.88], [-5.61, 6.31, 31.88], [-4.46, 7.89, 31.89], [-2.36, 11.19, 31.9], [-2.1, 8.66, 30.8], [-4.69, 5.62, 30.45]], "largest_force_eV_per_A": 0.074}, "notes_on_the_results": {"warnings": ["LaAlO₃'s bare levels, and so the dipole, are those of its partly filled plane, and may be far from a real surface's. So may the line-up, where the crystals hardly bond."]}, "run_times": ["structure search with the learned potential PET-MAD and D3 (220 atoms): 561 s on 16 vCPUs (Intel Xeon).", "r²SCAN+rVV10 potentials and edges of a bulk crystal in our DFT code, 2 runs (10 atoms): 9 to 39 s each on 16 vCPUs (AMD EPYC, Intel Xeon).", "HSE06 band edges of a bulk crystal in our DFT code, 2 runs (10 atoms): 6 to 19 s each on 16 vCPUs (AMD EPYC).", "r²SCAN+rVV10 relaxation of a slab in our DFT code, 7 runs (80 to 220 atoms): 95 to 745 s each on 16 vCPUs (Intel Xeon).", "r²SCAN+rVV10 single point of a slab in our DFT code, 7 runs (80 to 220 atoms): 110 to 486 s each on 16 vCPUs (Intel Xeon)."]}